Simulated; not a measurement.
{"subject": "Segregation of F to the Σ13 (510)[001] symmetric tilt boundary of W (bcc)", "series": ["Guests at the Σ13 (510)[001] symmetric tilt boundary of W (bcc), in which the guest changes", "F at the grain boundaries of W (bcc), in which the boundary changes", "F at the Σ13 (510)[001] symmetric tilt boundary of bcc metals, in which the host changes"], "method": "Plane-wave PAW r²SCAN, at a cutoff of 570 eV, with no spin–orbit coupling, zero-point energy or entropy. The periodic cell has 126 sites and one guest for every 0.77 nm² of the boundary, 9.4 Å from its images. Its size is fixed, and its second boundary, whose atoms are held, is 13.3 Å away. The learned potential PET-MAD proposed forms at the boundary from 62 starts. r²SCAN relaxed 10 of those forms, mostly the likeliest to be lowest. The perfect crystal, in a cell of 128 sites, was searched likewise. The starts had the guest both on sites and in holes, and an atom that it replaces goes to the perfect crystal. A guest beside a vacancy wasn't tried, and a large one may lie lower there. Relaxations ran to 0.015 eV/Å, looser than the program's default, on 6 k-points with a Gaussian smearing of 0.25 eV. Each energy is a single point on 30 k-points, at a smearing of 0.15 eV, with a search for lower electronic states, extrapolated to no smearing. In those the program solves a few k-points and interpolates to the rest, which isn't its default, and the search's trials take a coarser mesh. The other cells' meshes are about as dense. The other methods are such single points on r²SCAN's lowest structures, scaled to their own volume of W: PBEsol (510 eV, lengths × 0.9952) and RPBE (510 eV, lengths × 1.0091). Neighbours are an element's atoms up to 1.25 times as far as its nearest. A segregation energy is a form's energy less that of the guest's lowest form in the perfect crystal, so a negative one means that the boundary binds it. Whether the guest would dissolve or precipitate isn't tested.", "known_errors": "In our tests on 14 cases in metals, twice the area moved the lowest segregation energy by 0.04 eV on average (6% of the mean size, and at most 0.20 eV), and the change in the work of separation by 0.05 eV on average (5% of the mean size, and at most 0.39 eV). Harder searches on other potentials found a form over 0.05 eV lower, in the bulk or at the boundary, in none of 40 random cases, and on the faces in 1 of 40.", "lab_check": "This sort missed its lab check, of segregation energies in metals. Differences between guests' enthalpies in one metal were off by 0.43 eV, or 139% of their measured size. The median of three of our higher-energy boundaries stood for a polycrystal. Ours is the lowest site's energy at 0 K, while a measurement is made hot, and averages over many sites.", "clean_boundary": {"method": "r²SCAN", "crystal": "bcc", "sigma": 13, "disorientation_deg": 22.62, "energy_J_m2": 2.472, "excess_volume_A": 0.27, "work_of_separation_J_m2": 5.96, "roomiest_hole_radius_A": 2.35, "roomiest_hole_radius_in_the_bulk_A": 1.77, "repeat_in_coincidence_cells": 1, "found_by": "A search of 2,259 trials on interatomic potentials, ranked by the learned PET-MAD, varied the grains' slide, the boundary's number of atoms and its repeat, at the crystal's composition. r²SCAN relaxed the lowest candidates, and this is the lowest of those that ended soundly, or the simplest that ties with it."}, "in_the_perfect_crystal": [{"form": "in place of W", "r²SCAN": {"site_without_the_guest": {"neighbours": "14 W at a mean 2.92 Å", "Voronoi_volume_A3": 15.9}, "guest_off_that_site_A": 1.06, "guest_to_neighbours_A": {"W": [2.19, 2.34, 2.34, 2.34, 2.34]}, "guest_Voronoi_volume_A3": 14.9, "largest_move_of_the_host_A": 0.08, "guest_Bader_charge_e": -0.79}}, {"form": "interstitial", "r²SCAN": {"nearest_site_of_the_clean_cell_A": 1.77, "guest_to_neighbours_A": {"W": [2.01, 2.01, 2.02, 2.02]}, "guest_Voronoi_volume_A3": 10.8, "largest_move_of_the_host_A": 0.25, "guest_Bader_charge_e": -0.84, "above_the_lowest_eV": 0.59}}], "at_the_boundary": [{"form": "interstitial, 0.7 Å from the plane", "such_places_per_nm2": 7.81, "r²SCAN": {"nearest_site_of_the_clean_cell_A": 1.73, "guest_to_neighbours_A": {"W": [2.11, 2.23, 2.23, 2.26]}, "guest_Voronoi_volume_A3": 14.9, "largest_move_of_the_host_A": 0.52, "guest_Bader_charge_e": -0.83, "segregation_energy_eV": -3.7}}, {"form": "in place of W, 0.8 Å from the plane", "such_places_per_nm2": 7.81, "r²SCAN": {"site_without_the_guest": {"neighbours": "10 W at a mean 2.80 Å", "Voronoi_volume_A3": 16.4}, "guest_off_that_site_A": 1.34, "guest_to_neighbours_A": {"W": [2.2, 2.26, 2.26, 2.27]}, "guest_Voronoi_volume_A3": 16.7, "largest_move_of_the_host_A": 0.28, "guest_Bader_charge_e": -0.81, "segregation_energy_eV": -3.56}}, {"form": "interstitial, 0.9 Å from the plane", "such_places_per_nm2": 7.81, "r²SCAN": {"nearest_site_of_the_clean_cell_A": 1.57, "guest_to_neighbours_A": {"W": [2.07, 2.07, 2.2, 2.2]}, "guest_Voronoi_volume_A3": 14.5, "largest_move_of_the_host_A": 0.57, "guest_Bader_charge_e": -0.82, "segregation_energy_eV": -3.38}}, {"form": "interstitial, on the plane", "such_places_per_nm2": 3.91, "r²SCAN": {"nearest_site_of_the_clean_cell_A": 1.71, "guest_to_neighbours_A": {"W": [2.03, 2.04, 2.04]}, "guest_Voronoi_volume_A3": 14.3, "largest_move_of_the_host_A": 0.32, "guest_Bader_charge_e": -0.81, "segregation_energy_eV": -3.18}}, {"form": "in place of W, 1.4 Å from the plane", "such_places_per_nm2": 7.81, "r²SCAN": {"site_without_the_guest": {"neighbours": "13 W at a mean 2.94 Å", "Voronoi_volume_A3": 16.8}, "guest_off_that_site_A": 0.93, "guest_to_neighbours_A": {"W": [2.07, 2.07]}, "guest_Voronoi_volume_A3": 17.0, "largest_move_of_the_host_A": 0.22, "guest_Bader_charge_e": -0.78, "segregation_energy_eV": -2.15}}, {"form": "in place of W, on the plane (the roomiest site)", "such_places_per_nm2": 3.91, "r²SCAN": {"site_without_the_guest": {"neighbours": "15 W at a mean 3.12 Å", "Voronoi_volume_A3": 19.6}, "guest_off_that_site_A": 1.43, "guest_to_neighbours_A": {"W": [2.14, 2.14]}, "guest_Voronoi_volume_A3": 19.7, "largest_move_of_the_host_A": 0.09, "guest_Bader_charge_e": -0.76, "segregation_energy_eV": -1.64}}, {"form": "in place of W, on the plane (the tightest site)", "such_places_per_nm2": 3.91, "r²SCAN": {"site_without_the_guest": {"neighbours": "13 W at a mean 2.86 Å", "Voronoi_volume_A3": 15.4}, "guest_off_that_site_A": 1.26, "guest_to_neighbours_A": {"W": [2.16, 2.16, 2.16, 2.16]}, "guest_Voronoi_volume_A3": 15.1, "largest_move_of_the_host_A": 0.07, "guest_Bader_charge_e": -0.79, "segregation_energy_eV": -1.6}}], "lowest_form": {"segregation_energy_eV": {"r²SCAN": -3.7, "PBEsol": -3.45, "RPBE": -3.36}, "agreement": "The methods agree on the sign. In r²SCAN, PBEsol and RPBE the boundary binds the guest. They span 0.34 eV, or 9% of the largest."}, "cohesion": {"method": "The cell is parted at the weakest cut that was found for the clean boundary (others may be as weak) by 13 Å of vacuum, with a dipole correction, and relaxed. The change in the work of separation is the guest's energy on the faces less that in its lowest form at the boundary (Rice and Wang's measure), so a positive one strengthens it and a negative one embrittles it. This is ideal brittle parting, with no plasticity, and it matters only as far as the guest gathers there. r²SCAN relaxed 7 of the potential's forms on the faces.", "lab_check": "This sort passed its lab check, of the sign of a guest's effect on cohesion in metals. Most of those measurements are loose, and the size of the change is unchecked.", "with_the_guest_in_its_lowest_form_on_or_just_under_either_face": {"form": "added, 2.0 Å beyond the outermost plane of a face", "r²SCAN": {"guest_to_neighbours_A": {"W": [1.88]}, "largest_move_of_the_host_A": 0.22, "guest_Bader_charge_e": -0.69, "change_in_work_function_eV": 0.51, "segregation_energy_eV": -7.24}, "change_in_work_of_separation_eV_per_guest": {"r²SCAN": -3.54, "PBEsol": -3.46, "RPBE": -3.69}, "at_this_coverage": {"r²SCAN": {"J_m2": -0.74, "percent_of_the_clean_work": -12.4}}, "agreement": "The methods agree on the sign. In r²SCAN, PBEsol and RPBE it lowers the work of separation of the boundary. They span 0.23 eV, or 6% of the largest."}, "with_the_guest_left_where_that_cut_finds_it": {"form": "added, 1.0 Å beyond the outermost plane of a face", "r²SCAN": {"guest_to_neighbours_A": {"W": [2.13, 2.13]}, "largest_move_of_the_host_A": 0.14, "guest_Bader_charge_e": -0.75, "change_in_work_function_eV": 0.11, "segregation_energy_eV": -6.97}, "change_in_work_of_separation_eV_per_guest": {"r²SCAN": -3.27, "PBEsol": -3.26, "RPBE": -3.33}, "at_this_coverage": {"r²SCAN": {"J_m2": -0.68, "percent_of_the_clean_work": -11.4}}, "agreement": "The methods agree on the sign. In r²SCAN, PBEsol and RPBE it lowers the work of this parting, which isn't the easiest. They span 0.07 eV, or 2% of the largest."}}, "structure": {"about": "The lowest form at the boundary, relaxed in r²SCAN, in Å, from the guest outwards. The boundary is normal to z.", "cell": [[4.753, 8.079, 0.0], [-4.753, 8.079, 0.0], [0.0, 0.0, 26.636]], "atoms": "F 0.00 0.00 0.00; W 0.00 1.12 -1.78; W -2.00 0.00 0.99; W 2.00 0.00 0.99; W 0.00 -2.00 -1.05; W 0.00 -1.94 2.43; W 0.00 1.08 3.07; W 1.61 2.92 -0.59; W -1.62 2.92 -0.59; W 1.59 -0.76 -2.90; W -1.60 -0.76 -2.90; W 3.16 1.05 -1.63; W 1.58 -3.28 0.70; W -1.58 -3.28 0.70; W -3.16 1.05 -1.63; W 3.17 -1.93 -0.97; W -3.17 -1.93 -0.97; W -1.57 2.93 1.99; W 1.58 2.94 1.99; W -3.19 -1.93 2.38; W 3.19 -1.94 2.39; W 1.58 2.35 -3.56; W -3.19 1.08 3.06; W -1.59 2.35 -3.56; W 3.20 1.08 3.06; W 1.59 -0.74 4.27; W -1.59 -0.74 4.27; W 1.58 -3.84 -2.32; W -1.58 -3.84 -2.32; W 0.00 0.49 -4.78; W 0.00 4.77 0.70; W 0.00 4.26 -2.31; W 0.00 -2.61 -4.15; W 0.00 -5.19 -0.58; W 0.00 -5.13 1.99; W -1.58 -3.83 3.73; W 1.58 -3.83 3.73; W 0.00 4.25 3.73; W 1.58 2.36 4.96; W -1.58 2.36 4.96; W 3.17 0.49 -4.75; W -3.18 0.49 -4.75; W 3.17 -2.61 -4.14; W -3.18 -2.61 -4.14; W 0.00 -2.59 5.54; W 0.00 0.49 6.15; W 1.58 -1.37 -6.00; W -1.59 -1.37 -6.00; W 0.00 3.61 -5.38; W 0.00 -5.73 -3.54; W 3.17 -2.60 5.54; W -3.17 -2.60 5.54; W 3.17 0.50 6.16; W -3.17 0.50 6.16; W 1.58 1.74 -6.61; W -1.59 1.74 -6.61; W 1.58 -4.47 -5.38; W -1.58 -4.47 -5.38; W 0.00 -5.72 4.97; W 0.00 3.62 6.78; W 1.58 -1.36 7.40; W -1.58 -1.36 7.40; W 0.00 -0.14 -7.85; W 0.00 7.33 -2.86; W 0.00 -3.22 -7.25; W 0.00 -8.03 0.75; W -1.58 -4.46 6.78; W 1.58 -4.46 6.78; W 1.58 1.74 8.01; W -1.59 1.74 8.01; W 3.17 -0.13 -7.85; W -3.17 -0.13 -7.85; W 0.00 7.33 4.28; W 1.58 4.86 -7.25; W -1.59 4.86 -7.25; W 0.00 3.01 -8.43; W 0.00 6.71 -5.99; W 0.00 -6.34 -6.60; W 0.00 -3.22 8.65; W 0.00 -0.13 9.25; W 1.58 -1.99 -9.13; W -1.59 -1.99 -9.13; W 3.17 -0.13 9.25; W -3.17 -0.13 9.25; W 1.58 1.10 -9.63; W -1.59 1.10 -9.63; W 1.58 -5.07 -8.43; W -1.59 -5.07 -8.43; W 0.00 6.72 7.40; W 1.58 4.86 8.65; W -1.59 4.86 8.65; W 0.00 -6.34 8.01; W 0.00 3.01 9.83; W 1.58 -1.99 10.53; W -1.59 -1.99 10.53; W 0.00 6.09 -9.13; W 0.00 -0.79 -10.99; W 0.00 -3.78 -10.39; W 1.58 -5.07 9.83; W -1.59 -5.07 9.83; W 1.58 1.10 11.03; W -1.59 1.10 11.03; W 1.58 4.30 -10.39; W -1.59 4.30 -10.39; W 3.17 -0.79 -10.99; W -3.17 -0.79 -10.99; W 0.00 2.43 -11.33; W 0.00 -6.98 -9.63; W 3.17 2.43 -11.33; W -3.17 2.43 -11.33; W 0.00 6.09 10.53; W 0.00 -3.78 11.79; W 0.00 -0.79 12.39; W 1.58 4.30 11.79; W -1.59 4.30 11.79; W 1.58 0.60 -12.62; W -1.59 0.60 -12.62; W 3.17 -0.79 12.39; W -3.17 -0.79 12.39; W 0.00 2.43 12.73; W 1.58 -2.61 -12.62; W -1.59 -2.61 -12.62; W 0.00 -6.98 11.03; W 3.17 2.43 12.73; W -3.17 2.43 12.73; W 0.00 5.47 -12.62; W 0.00 -7.48 -12.62"}, "run_times": ["relaxations with the learned potential PET-MAD, which propose the guest's sites, 4 runs (126 to 128 atoms): 52 to 208 s each on 16 vCPUs (AMD EPYC, Intel Xeon).", "r²SCAN relaxation, 4 runs (128 to 129 atoms): 159 to 517 s each on 8 vCPUs (AMD EPYC).", "r²SCAN single point, with a search for lower electronic states, in the DFT code (128 atoms): 39 s on one H200.", "r²SCAN single point, with a search for lower electronic states, in the DFT code, 3 runs (126 to 129 atoms): 396 to 1,339 s each on 16 vCPUs (AMD EPYC, Intel Xeon 6975P-C).", "PBEsol stresses of the perfect crystal, for its lattice, in the DFT code (1 atoms): 4 s on 16 vCPUs (AMD EPYC).", "PBEsol single point, with a search for lower electronic states, in the DFT code, 2 runs (128 atoms): 17 to 18 s each on one H200.", "RPBE stresses of the perfect crystal, for its lattice, in the DFT code (1 atoms): 5 s on 16 vCPUs (AMD EPYC).", "RPBE single point, with a search for lower electronic states, in the DFT code, 2 runs (128 atoms): 18 s each on one H200.", "r²SCAN relaxation, 12 runs (126 to 127 atoms): 245 to 1,197 s each on 16 vCPUs (AMD EPYC, Intel Xeon, Intel Xeon Platinum 8488C).", "r²SCAN relaxation, 13 runs (125 to 127 atoms): 16 to 47 s each on one H100.", "r²SCAN single point, with a search for lower electronic states, in the DFT code, 11 runs (126 to 127 atoms): 57 to 133 s each on one H100.", "PBEsol single point, with a search for lower electronic states, in the DFT code, 5 runs (126 to 127 atoms): 26 to 44 s each on one H100.", "RPBE single point, with a search for lower electronic states, in the DFT code, 5 runs (126 to 127 atoms): 26 to 44 s each on one H100."]}